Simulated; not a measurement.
{"material": "Fd-3m LiZn(100) on F-43m CdTe(100)", "family": "metals on semiconductors and insulators", "design": {"substrate": "CdTe", "film": "LiZn", "fit": 1}, "method": "One abrupt interface between two stoichiometric slabs in vacuum, at 0 K, with the film strained to the substrate. Indices are on the axes of each space group's standard setting. Each crystal was relaxed beforehand in r²SCAN+rVV10 in VASP. The learned potential PET-MAD ranked its faces and endings, and with D3 chose the arrangement, and but for magnetic metals and some other magnets set the film's thinning and inner displacements and each slab's far face, which DFT holds as they are. r²SCAN+rVV10 in our DFT code (PAW, 480 eV, dipole correction) relaxed up to 6 Å on each side of the interface, and the same atoms of each slab alone, for up to three pairs of endings. The values are those of the pair with the highest work of separation less the cost of its two cuts, which is the potential's less what the bare slabs gain in DFT. Band edges are those of the unstrained bulk crystals in HSE06, plus any spin–orbit shift from r²SCAN in VASP, lined up by the atoms' potentials in each slab's middle, and followed to the interface along any field there.", "check_against_measurements": {"summary": "The barriers were compared with published measurements on 249 pairs, whatever face was measured and with a pair's two barriers related by its measured gap, and were 0.45 eV off for electrons and 0.53 for holes (root mean square), with the largest misses on wide gaps. Their differences between two substrates under one metal beat predicting none, though for electrons only narrowly without the gaps of over 5 eV, but those between two metals on one substrate didn't: they were 0.44 eV off against 0.38, though 70% of those measured at 0.2 eV or more had the right sign. The works were compared with those of 62 pairs, mostly from liquid drops on ceramics or glass and then raised by 28% (the median by which the solid metals' calculated surface energies exceed their liquids' measured surface tensions), and were 0.76 J/m² too high on average, most of all on nitrides, SiC and diamond, and their differences were worse than predicting none (1.04 against 0.54 J/m²). The dipole is unchecked. Where two metals' barriers were calculated to differ by 0.65 eV or more, the measured difference was typically a third of that, so a ranking of metals is the calculation's, and may not hold in real contacts. The 25 electron barriers that were calculated at 0.6 eV or less, with 1.5 eV or more for holes, were 0.5 eV too low on average. About a fifth of the library was added after this comparison: most of its magnets, ordered alloys and semimetals, every crystal of over 24 atoms, and those with Pr, Nd or a noble gas. Eleven electron barriers with those metals, seven of them Cr's, were then 0.77 eV off, or 0.43 without Cr on BN, which was 2.2 eV too low. Three more were stopped unfinished.", "properties": {"electron barrier": {"bar": "missed, with an error in a change of substrate of 0.63 eV, against a bar of 0.40 and 1.31 for predicting no change", "least_change_taken_as_resolved": "0.65 eV"}, "hole barrier": {"bar": "missed, with an error in a change of substrate of 0.80 eV, against a bar of 0.40 and 1.71 for predicting no change", "least_change_taken_as_resolved": "0.8 eV"}}, "failed": {"a barrier's change between two metals on one substrate": "an error of 0.44 eV, against a bar of 0.40 and 0.38 for predicting no change", "work of separation": "an error in a change of 1.04 J/m², against a bar of 0.45 and 0.54 for predicting no change"}}, "known_limit": "Against measurements of liquid metals on crystals with a gap, this method's works of separation did worse than predicting no change. They are those of ideal, clean faces, and can be many times the measured ones, above all on diamond, SiC and nitrides. Our DFT code often warns that a k-mesh, which is shifted off Γ, lacks the crystal's symmetry. For 107 bulk crystals with that warning, the HSE06 gaps were within 0.1 eV of VASP's. Its effect on the slabs is untested.", "warnings": ["Nothing tests how far the two crystals would react in time, or whether this interface could be grown. Other faces, endings or oxygen contents can give very different values."], "caution": "Some of these results are doubtful; see the notes after them.", "substrate": {"formula": "CdTe", "space_group": "F-43m", "lattice_lengths_A": [6.527, 6.527, 6.527], "face": "(100)", "cells_in_the_ending": 2, "outer_planes_before_relaxing": "Te, Cd₂ at 1.6 Å", "on_the_relaxed_bare_face": "each element's outermost atom lies at a depth of 0.0 Å for Te and 0.9 Å for Cd", "hse06_gap_eV": 1.29, "r2scan_rvv10_gap_without_spin_orbit_coupling_eV": 1.17, "spin_orbit_coupling_included": true, "bare_ionisation_energy_eV": 5.11, "bare_electron_affinity_eV": 3.82}, "film": {"formula": "LiZn", "space_group": "Fd-3m", "lattice_lengths_A": [6.076, 6.076, 6.076], "face": "(100)", "cells_in_the_ending": 1, "outer_planes_before_relaxing": "LiZn, LiZn at 1.5 Å", "on_the_relaxed_bare_face": "each element's outermost atom lies at a depth of 0.0 Å for Li and 0.5 Å for Zn", "note": "The lattice lengths are the unstrained crystal's, and the bare levels the strained film's.", "bare_work_function_eV": 3.34}, "fit": "5 cells of LiZn(100) on 4 of CdTe(100), with [031] along [01-1], in 85.2 Å² and 136 atoms; the film is strained by −3.9% and −3.9% in the plane and +6.6% along its normal", "values": {"electron_barrier_eV": 0.5, "hole_barrier_eV": 0.79, "work_of_separation_J_per_m2": 1.33, "shortest_distance_across_A": 2.65, "interface_dipole_eV": -0.99}, "standard_errors": {}, "definitions": {"electron_barrier_eV": "The substrate's conduction edge less the Fermi level.", "hole_barrier_eV": "The Fermi level less the substrate's valence edge.", "work_of_separation_J_per_m2": "The energy to part the interface into two relaxed slabs, with the film still strained.", "shortest_distance_across_A": "The shortest distance between an atom of the substrate and one of the film.", "interface_dipole_eV": "How far joining raises the film's levels against the substrate's, from where a common vacuum level puts them."}, "search": ["the learned potential PET-MAD, with D3's dispersion, relaxed 32 placings of 2 pairs of endings, and has a work of separation of 1.42 J/m² for this one", "CdTe(100) is made neutral by a partly filled outer plane, and ends, before relaxing and in 2 cells of its face, in Te, Cd₂ at 1.6 Å", "LiZn ends, before relaxing and in one cell of its face, in LiZn, LiZn at 1.5 Å"], "other_endings": ["in the same DFT with CdTe ending in Cd, Te₂ at 1.6 Å, which ranks 0.25 J/m² behind: electron barrier 0.06 eV, hole barrier 1.23 eV, dipole −0.71 eV and work of separation 0.84 J/m², with a bare ionisation energy of 5.28 eV for CdTe and Li–Cd nearest across (its joined cell's furthest atom, of Cd, moved 1.52 Å; less sure, for charge in r²SCAN's own bands, a rearranged joined cell and a rearranged bare slab)"], "bonding": "shortest distance across 2.65 Å (Li–Te, the film's atom first); contacts within 1.17 times their covalent radii and 0.7 Å of both atoms' shortest: Li–Te 11.7 per nm² at 2.65–2.97 Å, Zn–Cd 4.7 per nm² at 2.70–2.96 Å, Zn–Te 5.9 per nm² at 2.72–3.00 Å, Li–Cd 14.1 per nm² at 2.73–3.17 Å", "structure": {"cell_A": [[0.0, 9.23, 0.0], [-9.23, 0.0, 0.0], [0.0, 0.0, 50.4]], "symbols": "Te Cd Cd Te Te Cd Cd Te Te Cd Cd Te Te Cd Cd Te Te Cd Cd Te Te Cd Cd Te Te Cd Cd Te Te Cd Cd Te Te Cd Cd Te Te Cd Cd Te Te Cd Cd Te Te Cd Cd Te Te Cd Cd Te Te Cd Cd Te Li Zn Li Zn Li Zn Li Zn Li Zn Li Zn Li Zn Li Zn Li Zn Li Zn Li Zn Li Zn Li Zn Li Zn Li Zn Li Zn Li Zn Li Zn Li Zn Li Zn Li Zn Li Zn Li Zn Li Zn Li Zn Li Zn Li Zn Li Zn Li Zn Li Zn Li Zn Li Zn Li Zn Li Zn Li Zn Li Zn Li Zn Li Zn Li Zn Li Zn", "substrate_atoms": 56, "positions_from_the_learned_potential_A": [[-0.02, 2.3, 7.52], [-4.61, 5.21, 9.59], [-9.22, 4.02, 9.58], [-6.92, 4.62, 11.12], [-2.3, 4.62, 11.11], [-2.28, 6.93, 12.76], [-2.33, 2.32, 12.76], [0.0, 2.31, 14.38], [-0.0, 6.92, 14.38], [-0.0, 0.0, 16.02], [0.0, 4.62, 16.02], [-6.92, 4.62, 17.65], [-2.31, 4.62, 17.65], [-2.31, 6.92, 19.28], [-2.31, 2.31, 19.28], [-0.0, 2.31, 20.91], [-0.0, 6.92, 20.91], [-0.0, 0.0, 22.54], [0.0, 4.62, 22.54], [-6.92, 4.62, 24.17], [-2.31, 4.62, 24.17], [-6.92, 2.26, 25.86], [-6.92, 6.95, 25.77], [-0.11, 1.88, 27.44], [-9.16, 6.5, 27.41], [-0.55, 8.59, 29.17], [-8.43, 4.12, 29.04], [-2.19, 4.55, 30.24], [-4.64, 6.91, 7.52], [-9.23, 0.59, 9.59], [-4.6, 8.64, 9.58], [-2.31, 0.01, 11.12], [-6.92, 0.01, 11.11], [-6.9, 2.31, 12.76], [-6.94, 6.94, 12.76], [-4.62, 6.92, 14.38], [-4.62, 2.31, 14.38], [-4.62, 4.62, 16.02], [-4.62, 0.0, 16.02], [-2.31, 0.0, 17.65], [-6.92, 0.0, 17.65], [-6.92, 2.31, 19.28], [-6.92, 6.92, 19.28], [-4.62, 6.92, 20.91], [-4.62, 2.31, 20.91], [-4.62, 4.62, 22.54], [-4.62, 0.0, 22.54], [-2.31, 0.0, 24.17], [-6.92, 0.0, 24.17], [-2.23, 6.88, 25.79], [-2.35, 2.34, 25.79], [-4.53, 7.42, 27.36], [-4.64, 2.81, 27.46], [-5.73, 5.39, 28.97], [-3.75, 0.59, 29.13], [-6.83, 0.16, 29.86], [-4.38, 8.73, 42.88], [-3.46, 2.27, 42.41], [-2.53, 0.43, 40.91], [-5.3, 1.35, 40.98], [-3.45, 2.27, 39.31], [-4.38, 8.73, 39.37], [-5.3, 1.35, 37.78], [-2.53, 0.43, 37.78], [-4.41, 8.82, 36.21], [-3.42, 2.24, 36.23], [-3.0, 0.59, 34.09], [-5.38, 1.57, 34.62], [-3.13, 2.69, 32.15], [-3.79, 7.54, 32.43], [-5.8, 2.77, 29.95], [-2.23, 9.16, 31.29], [-0.69, 1.35, 42.88], [-9.0, 4.12, 42.41], [-8.07, 2.27, 40.91], [-1.61, 3.2, 40.98], [-8.99, 4.12, 39.31], [-0.68, 1.35, 39.37], [-1.61, 3.19, 37.78], [-8.07, 2.27, 37.78], [-0.76, 1.29, 36.01], [-9.03, 4.02, 36.22], [-8.01, 2.19, 34.3], [-1.66, 3.2, 34.51], [-0.3, 4.09, 32.41], [-0.8, 1.37, 32.92], [-1.08, 2.04, 30.07], [-7.88, 2.17, 31.62], [-2.53, 5.04, 42.88], [-1.61, 7.81, 42.41], [-0.68, 5.96, 40.91], [-3.46, 6.89, 40.98], [-1.61, 7.81, 39.31], [-2.53, 5.04, 39.37], [-3.45, 6.89, 37.78], [-0.68, 5.96, 37.78], [-2.51, 4.99, 36.25], [-1.58, 7.88, 36.18], [-0.69, 5.83, 34.66], [-3.47, 6.93, 34.83], [-1.48, 7.92, 33.47], [-2.64, 5.27, 33.11], [-3.28, 7.02, 29.77], [-0.91, 6.7, 31.45], [-8.07, 6.89, 42.88], [-7.15, 0.42, 42.41], [-6.22, 7.81, 40.91], [-8.99, 8.74, 40.98], [-7.15, 0.43, 39.31], [-8.07, 6.89, 39.37], [-8.99, 8.73, 37.78], [-6.22, 7.81, 37.78], [-7.95, 6.88, 36.02], [-7.12, 0.47, 36.23], [-6.12, 8.24, 34.23], [-8.72, 8.84, 34.5], [-5.16, 0.61, 31.97], [-8.12, 6.72, 33.08], [-8.59, 8.82, 31.75], [-6.14, 7.33, 31.5], [-6.23, 3.2, 42.88], [-5.3, 5.96, 42.41], [-4.38, 4.12, 40.91], [-7.15, 5.04, 40.98], [-5.3, 5.96, 39.31], [-6.22, 3.2, 39.37], [-7.15, 5.04, 37.78], [-4.38, 4.12, 37.78], [-6.27, 3.27, 36.23], [-5.34, 5.99, 36.2], [-4.3, 4.04, 34.63], [-7.39, 4.74, 34.46], [-5.5, 5.96, 33.5], [-5.92, 3.23, 32.84], [-7.22, 4.92, 31.34], [-4.64, 5.0, 31.46]], "relaxed_positions_A": [[-0.02, 2.3, 7.52], [-4.61, 5.21, 9.59], [-9.22, 4.02, 9.58], [-6.92, 4.62, 11.12], [-2.3, 4.62, 11.11], [-2.28, 6.93, 12.76], [-2.33, 2.32, 12.76], [0.0, 2.31, 14.38], [0.0, 6.92, 14.38], [0.0, 0.0, 16.02], [0.0, 4.62, 16.02], [-6.92, 4.62, 17.65], [-2.31, 4.62, 17.65], [-2.31, 6.92, 19.28], [-2.31, 2.31, 19.28], [0.0, 2.31, 20.91], [0.0, 6.92, 20.91], [0.0, 0.0, 22.54], [0.0, 4.62, 22.54], [-6.92, 4.62, 24.17], [-2.31, 4.62, 24.17], [-6.91, 2.27, 25.86], [-6.9, 6.95, 25.78], [-0.11, 1.87, 27.41], [-9.18, 6.51, 27.37], [-0.55, 8.58, 29.19], [-8.43, 4.13, 28.99], [-2.22, 4.57, 30.21], [-4.64, 6.91, 7.52], [-9.23, 0.59, 9.59], [-4.6, 8.64, 9.58], [-2.31, 0.01, 11.12], [-6.92, 0.01, 11.11], [-6.9, 2.31, 12.76], [-6.94, 6.94, 12.76], [-4.62, 6.92, 14.38], [-4.62, 2.31, 14.38], [-4.62, 4.62, 16.02], [-4.62, 0.0, 16.02], [-2.31, 0.0, 17.65], [-6.92, 0.0, 17.65], [-6.92, 2.31, 19.28], [-6.92, 6.92, 19.28], [-4.62, 6.92, 20.91], [-4.62, 2.31, 20.91], [-4.62, 4.62, 22.54], [-4.62, 0.0, 22.54], [-2.31, 0.0, 24.17], [-6.92, 0.0, 24.17], [-2.26, 6.89, 25.78], [-2.35, 2.34, 25.8], [-4.53, 7.46, 27.35], [-4.65, 2.85, 27.44], [-5.78, 5.46, 28.99], [-3.73, 0.66, 29.18], [-6.84, 0.17, 29.85], [-4.37, 8.73, 42.98], [-3.45, 2.26, 42.51], [-2.52, 0.42, 41.01], [-5.3, 1.34, 41.08], [-3.45, 2.26, 39.41], [-4.37, 8.73, 39.47], [-5.29, 1.34, 37.88], [-2.52, 0.42, 37.88], [-4.41, 8.8, 36.28], [-3.42, 2.24, 36.32], [-2.93, 0.57, 34.21], [-5.35, 1.57, 34.66], [-3.11, 2.67, 32.15], [-3.79, 7.57, 32.45], [-5.84, 2.78, 29.93], [-2.22, 9.17, 31.29], [-0.68, 1.34, 42.98], [-8.99, 4.11, 42.51], [-8.06, 2.26, 41.01], [-1.6, 3.19, 41.08], [-8.98, 4.11, 39.41], [-0.68, 1.34, 39.47], [-1.6, 3.19, 37.88], [-8.06, 2.26, 37.88], [-0.76, 1.31, 36.09], [-9.01, 4.02, 36.32], [-7.99, 2.18, 34.37], [-1.68, 3.19, 34.54], [-0.29, 4.06, 32.41], [-0.78, 1.36, 32.93], [-1.04, 2.06, 30.08], [-7.85, 2.14, 31.61], [-2.53, 5.03, 42.98], [-1.6, 7.8, 42.51], [-0.68, 5.96, 41.01], [-3.45, 6.88, 41.08], [-1.6, 7.8, 39.41], [-2.52, 5.03, 39.47], [-3.45, 6.88, 37.88], [-0.68, 5.96, 37.88], [-2.5, 4.98, 36.34], [-1.56, 7.87, 36.24], [-0.68, 5.8, 34.71], [-3.45, 6.9, 34.85], [-1.47, 7.89, 33.45], [-2.62, 5.25, 33.1], [-3.32, 7.06, 29.8], [-0.91, 6.67, 31.42], [-8.07, 6.88, 42.98], [-7.14, 0.42, 42.51], [-6.21, 7.8, 41.01], [-8.99, 8.73, 41.08], [-7.14, 0.42, 39.41], [-8.06, 6.88, 39.47], [-8.99, 8.72, 37.88], [-6.22, 7.8, 37.88], [-7.95, 6.88, 36.08], [-7.12, 0.45, 36.31], [-6.13, 8.26, 34.24], [-8.78, 8.82, 34.57], [-5.19, 0.64, 31.97], [-8.11, 6.7, 33.09], [-8.58, 8.79, 31.76], [-6.12, 7.33, 31.46], [-6.22, 3.19, 42.98], [-5.3, 5.95, 42.51], [-4.37, 4.11, 41.01], [-7.14, 5.03, 41.08], [-5.29, 5.96, 39.41], [-6.22, 3.19, 39.47], [-7.14, 5.03, 37.88], [-4.37, 4.11, 37.88], [-6.26, 3.25, 36.31], [-5.34, 5.97, 36.27], [-4.28, 4.03, 34.67], [-7.35, 4.78, 34.55], [-5.51, 5.97, 33.5], [-5.95, 3.24, 32.87], [-7.24, 4.92, 31.31], [-4.65, 4.94, 31.45]], "largest_force_eV_per_A": 0.017}, "notes_on_the_results": {"warnings": ["CdTe's bare levels, and so the dipole, are those of its partly filled plane, and may be far from a real surface's. So may the line-up, where the crystals hardly bond.", "The joined cell has rearranged, moving an atom of Cd in CdTe by 1.4 Å and an atom of Li in LiZn by 2.3 Å, and another search could end elsewhere.", "The crystals have begun to react or mix, and the values include that. These atoms have lost at least half of their shortest bonds to their own crystal, and are bonded to the other: 1 Te of CdTe (from Cd to Li).", "Alone, the slab of CdTe has rearranged, moving an atom of Cd by 2.4 Å. Its bare levels are that slab's, and the work is measured against it."]}, "run_times": ["structure search with the learned potential PET-MAD and D3 (136 atoms): 252 s on 16 vCPUs (AMD EPYC).", "r²SCAN+rVV10 potentials and edges of a bulk crystal in our DFT code (2 atoms): 4 s on 16 vCPUs (AMD EPYC).", "HSE06 band edges of a bulk crystal in our DFT code (2 atoms): 9 s on 16 vCPUs (AMD EPYC).", "r²SCAN+rVV10 relaxation of a slab in our DFT code, 5 runs (56 to 136 atoms): 76 to 315 s each on 16 vCPUs (Intel Xeon).", "r²SCAN+rVV10 single point of a slab in our DFT code, 5 runs (56 to 136 atoms): 63 to 720 s each on 16 vCPUs (AMD EPYC, Intel Xeon)."]}